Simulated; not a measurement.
{"material": "I4₁/a SrMoO₄(001) on I4₁/a CaZnF₄(001)", "family": "junctions of semiconductors and insulators", "design": {"substrate": "CaZnF4", "film": "SrMoO4", "fit": 1}, "method": "One abrupt interface between two stoichiometric slabs in vacuum, at 0 K, with the film strained to the substrate. Indices are on the axes of each space group's standard setting. Each crystal was relaxed beforehand in r²SCAN+rVV10 in VASP. The learned potential PET-MAD ranked its faces and endings, and with D3 chose the arrangement, and but for magnetic metals and some other magnets set the film's thinning and inner displacements and each slab's far face, which DFT holds as they are. r²SCAN+rVV10 in our DFT code (PAW, 480 eV, dipole correction) relaxed up to 6 Å on each side of the interface, and the same atoms of each slab alone, for up to three pairs of endings. The values are those of the pair with the highest work of separation less the cost of its two cuts, which is the potential's less what the bare slabs gain in DFT. Band edges are those of the unstrained bulk crystals in HSE06, plus any spin–orbit shift from r²SCAN in VASP, lined up by the atoms' potentials in each slab's middle, and followed to the interface along any field there.", "check_against_measurements": {"summary": "The valence offsets were compared with published measurements on 103 pairs, whatever face was measured, and the conduction offsets on 40, many of them derived from measured gaps. They were 0.91 and 0.93 eV off (root mean square). Half of the valence offsets were within 0.38 eV, but 19 missed by over 1 eV, and the worst by 3.9 eV. Sorted afterwards, those with a face that is said to be made neutral by a partly filled plane, or with a warning of a field, did no better than predicting no change, and those with a gap of over 6 eV were about 1.2 eV off. The work and the dipole are unchecked. About a fifth of the library was added after this comparison: most of its magnets, ordered alloys and semimetals, every crystal of over 24 atoms, and those with Pr, Nd or a noble gas.", "properties": {"valence offset": {"bar": "missed, with a mean error in a change of 0.92 eV, against a bar of 0.35 and 1.76 for predicting no change", "least_change_taken_as_resolved": "0.95 eV"}, "conduction offset": {"bar": "missed, with a mean error in a change of 0.70 eV, against a bar of 0.35 and 1.42 for predicting no change", "least_change_taken_as_resolved": "0.95 eV"}}}, "known_limit": "Our DFT code often warns that a k-mesh, which is shifted off Γ, lacks the crystal's symmetry. For 107 bulk crystals with that warning, the HSE06 gaps were within 0.1 eV of VASP's. Its effect on the slabs is untested.", "warnings": ["Nothing tests how far the two crystals would react in time, or whether this interface could be grown. Other faces, endings or oxygen contents can give very different values."], "substrate": {"formula": "CaZnF4", "space_group": "I4_1/a", "lattice_lengths_A": [5.239, 5.239, 10.921], "face": "(001)", "cells_in_the_ending": 1, "outer_planes_before_relaxing": "F₂, CaZn at 1.0 Å, F₂ at 2.0 Å, F₂ at 2.7 Å", "on_the_relaxed_bare_face": "each element's outermost atom lies at a depth of 0.0 Å for F, 0.8 Å for Zn and 1.0 Å for Ca", "hse06_gap_eV": 7.82, "r2scan_rvv10_gap_without_spin_orbit_coupling_eV": 6.02, "spin_orbit_coupling_included": true, "bare_ionisation_energy_eV": 10.39, "bare_electron_affinity_eV": 2.57}, "film": {"formula": "SrMoO4", "space_group": "I4_1/a", "lattice_lengths_A": [5.392, 5.392, 11.893], "face": "(001)", "cells_in_the_ending": 1, "outer_planes_before_relaxing": "O₂, SrMo at 1.0 Å, O₂ at 2.0 Å, O₂ at 3.0 Å", "on_the_relaxed_bare_face": "each element's outermost atom lies at a depth of 0.0 Å for O, 1.0 Å for Sr and 1.0 Å for Mo", "note": "The lattice lengths are the unstrained crystal's, and the bare levels the strained film's.", "hse06_gap_eV": 5.18, "r2scan_rvv10_gap_without_spin_orbit_coupling_eV": 4.1, "spin_orbit_coupling_included": true, "bare_ionisation_energy_eV": 8.27, "bare_electron_affinity_eV": 3.08}, "fit": "1 cell of SrMoO₄(001) on 1 of CaZnF₄(001), with [100] along [100], in 27.5 Å² and 84 atoms; the film is strained by −2.8% and −2.8% in the plane and +2.5% along its normal", "values": {"valence_offset_eV": 1.74, "conduction_offset_eV": -0.9, "work_of_separation_J_per_m2": 1.39, "shortest_distance_across_A": 2.43, "interface_dipole_eV": -0.39, "alignment": "straddling (type I), with the lower conduction edge in SrMoO₄ and the higher valence edge in SrMoO₄"}, "standard_errors": {}, "definitions": {"valence_offset_eV": "The film's valence edge less the substrate's.", "conduction_offset_eV": "The film's conduction edge less the substrate's.", "work_of_separation_J_per_m2": "The energy to part the interface into two relaxed slabs, with the film still strained.", "shortest_distance_across_A": "The shortest distance between an atom of the substrate and one of the film.", "interface_dipole_eV": "How far joining raises the film's levels against the substrate's, from where a common vacuum level puts them."}, "search": ["the learned potential PET-MAD, with D3's dispersion, relaxed 32 placings, and has a work of separation of 1.36 J/m² for this one", "CaZnF₄ ends, before relaxing and in one cell of its face, in F₂, CaZn at 1.0 Å, F₂ at 2.0 Å, F₂ at 2.7 Å", "SrMoO₄ ends, before relaxing and in one cell of its face, in O₂, SrMo at 1.0 Å, O₂ at 2.0 Å, O₂ at 3.0 Å"], "other_endings": [], "bonding": "shortest distance across 2.43 Å (O–Ca, the film's atom first); contacts within 1.17 times their covalent radii and 0.7 Å of both atoms' shortest: O–Ca 7.3 per nm² at 2.43 Å, Sr–F 7.3 per nm² at 2.48 Å", "structure": {"cell_A": [[5.239, 0.0, 0.0], [0.0, 5.239, 0.0], [0.0, 0.0, 53.76]], "symbols": "F F Ca Zn F F F F Ca Zn F F F F Ca Zn F F F F Ca Zn F F F F Ca Zn F F F F Ca Zn F F F F Ca Zn F F O O Sr Mo O O O O Sr Mo O O O O Sr Mo O O O O Sr Mo O O O O Sr Mo O O O O Sr Mo O O O O Sr Mo O O", "substrate_atoms": 42, "positions_from_the_learned_potential_A": [[4.13, 3.94, 7.12], [1.11, 1.3, 7.12], [2.62, 2.62, 8.12], [5.24, 0.0, 7.92], [3.88, 0.94, 8.97], [1.35, 4.3, 8.97], [1.39, 1.71, 9.88], [3.85, 3.54, 9.88], [2.62, 0.0, 10.78], [5.24, 2.62, 10.84], [0.95, 4.0, 11.79], [4.29, 1.24, 11.79], [1.66, 1.27, 12.55], [3.57, 3.97, 12.55], [0.0, 0.0, 13.55], [2.62, 2.62, 13.55], [1.27, 3.57, 14.55], [3.97, 1.66, 14.55], [3.97, 4.28, 15.28], [1.27, 0.95, 15.28], [0.0, 2.62, 16.28], [2.62, 0.0, 16.28], [3.57, 1.35, 17.28], [1.66, 3.89, 17.28], [4.28, 3.89, 18.01], [0.95, 1.35, 18.01], [2.62, 2.62, 19.01], [0.0, 0.0, 19.01], [3.89, 0.95, 20.01], [1.35, 4.28, 20.01], [1.36, 1.67, 20.77], [3.88, 3.57, 20.76], [2.62, 5.24, 21.75], [0.0, 2.62, 21.73], [0.97, 3.94, 22.75], [4.29, 1.28, 22.75], [1.67, 1.22, 23.51], [3.59, 4.0, 23.5], [0.0, 5.24, 24.51], [2.62, 2.62, 24.42], [1.24, 3.48, 25.44], [4.0, 1.74, 25.45], [4.45, 1.4, 46.64], [0.8, 3.8, 46.64], [2.62, 5.22, 45.66], [0.01, 2.6, 45.64], [1.29, 1.81, 44.69], [3.96, 3.41, 44.7], [3.99, 0.75, 43.63], [1.27, 4.47, 43.62], [2.63, 2.61, 42.64], [0.01, 5.23, 42.64], [0.75, 1.25, 41.65], [4.5, 3.97, 41.65], [1.86, 3.99, 40.59], [3.39, 1.23, 40.59], [0.01, 2.61, 39.59], [2.63, 5.23, 39.59], [3.87, 4.46, 38.59], [1.39, 0.76, 38.58], [1.39, 3.38, 37.54], [3.87, 1.84, 37.54], [0.01, 5.23, 36.54], [2.63, 2.61, 36.54], [3.39, 3.85, 35.54], [1.86, 1.37, 35.54], [4.48, 1.37, 34.49], [0.77, 3.85, 34.49], [2.63, 5.23, 33.49], [0.01, 2.61, 33.49], [1.25, 1.84, 32.49], [4.01, 3.38, 32.49], [3.98, 0.73, 31.44], [1.28, 4.49, 31.44], [2.63, 2.61, 30.43], [0.01, 5.23, 30.46], [0.73, 1.26, 29.47], [4.51, 3.97, 29.47], [1.88, 3.99, 28.37], [3.37, 1.24, 28.37], [0.0, 2.61, 27.4], [2.62, 5.23, 27.36], [3.87, 4.45, 26.38], [1.36, 0.77, 26.39]], "relaxed_positions_A": [[4.13, 3.94, 7.12], [1.11, 1.3, 7.12], [2.62, 2.62, 8.12], [5.24, 0.0, 7.92], [3.88, 0.94, 8.97], [1.35, 4.3, 8.97], [1.39, 1.71, 9.88], [3.85, 3.54, 9.88], [2.62, 0.0, 10.78], [5.24, 2.62, 10.84], [0.95, 4.0, 11.79], [4.29, 1.24, 11.79], [1.66, 1.27, 12.55], [3.57, 3.97, 12.55], [0.0, 0.0, 13.55], [2.62, 2.62, 13.55], [1.27, 3.57, 14.55], [3.97, 1.66, 14.55], [3.97, 4.28, 15.28], [1.27, 0.95, 15.28], [0.0, 2.62, 16.28], [2.62, 0.0, 16.28], [3.57, 1.35, 17.28], [1.66, 3.89, 17.28], [4.28, 3.89, 18.01], [0.95, 1.35, 18.01], [2.62, 2.62, 19.01], [0.0, 0.0, 19.01], [3.89, 0.95, 20.01], [1.35, 4.28, 20.01], [1.35, 1.67, 20.75], [3.89, 3.57, 20.75], [2.62, 5.24, 21.74], [-0.0, 2.62, 21.75], [0.97, 3.96, 22.74], [4.28, 1.27, 22.74], [1.66, 1.24, 23.49], [3.59, 3.99, 23.48], [0.0, 5.24, 24.5], [2.62, 2.62, 24.43], [1.24, 3.49, 25.43], [4.0, 1.73, 25.43], [4.45, 1.4, 46.6], [0.8, 3.8, 46.6], [2.62, 5.23, 45.62], [0.0, 2.61, 45.6], [1.29, 1.81, 44.65], [3.96, 3.41, 44.66], [3.98, 0.75, 43.59], [1.26, 4.47, 43.58], [2.62, 2.61, 42.6], [0.0, 5.23, 42.6], [0.75, 1.25, 41.61], [4.49, 3.97, 41.61], [1.85, 3.99, 40.55], [3.39, 1.24, 40.55], [0.0, 2.61, 39.55], [2.62, 5.23, 39.55], [3.87, 4.47, 38.55], [1.38, 0.76, 38.54], [1.39, 3.38, 37.51], [3.87, 1.85, 37.5], [0.0, 5.23, 36.5], [2.62, 2.61, 36.5], [3.39, 3.85, 35.5], [1.85, 1.37, 35.5], [4.47, 1.37, 34.46], [0.77, 3.86, 34.45], [2.62, 5.23, 33.45], [0.0, 2.61, 33.45], [1.25, 1.85, 32.45], [4.0, 3.38, 32.45], [3.97, 0.74, 31.41], [1.28, 4.49, 31.4], [2.62, 2.61, 30.4], [0.0, 5.23, 30.43], [0.74, 1.26, 29.43], [4.51, 3.97, 29.43], [1.88, 3.99, 28.34], [3.37, 1.24, 28.34], [0.0, 2.61, 27.39], [2.62, 5.23, 27.33], [3.87, 4.44, 26.34], [1.37, 0.78, 26.35]], "largest_force_eV_per_A": 0.067}, "notes_on_the_results": {"warnings": ["In the slab of SrMoO₄, the elements' potentials have shifted from the bulk's by amounts that differ by 0.28 eV, and their mean places its edges."]}, "run_times": ["structure search with the learned potential PET-MAD and D3 (84 atoms): 214 s on 16 vCPUs (AMD EPYC).", "r²SCAN+rVV10 potentials and edges of a bulk crystal in our DFT code, 2 runs (12 atoms): 9 to 10 s each on 16 vCPUs (AMD EPYC, Intel Xeon).", "HSE06 band edges of a bulk crystal in our DFT code, 2 runs (12 atoms): 11 s each on 16 vCPUs (AMD EPYC).", "r²SCAN+rVV10 relaxation of a slab in our DFT code, 3 runs (42 to 84 atoms): 28 to 451 s each on 16 vCPUs (Intel Xeon).", "r²SCAN+rVV10 single point of a slab in our DFT code, 3 runs (42 to 84 atoms): 15 to 69 s each on 16 vCPUs (AMD EPYC, Intel Xeon)."]}